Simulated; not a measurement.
{"material": "P-42₁c Pd₄Se(001) on Pnma SrCO₃(101)", "family": "metals on semiconductors and insulators", "design": {"substrate": "SrCO3", "film": "Pd4Se", "fit": 1}, "method": "One abrupt interface between two stoichiometric slabs in vacuum, at 0 K, with the film strained to the substrate. Indices are on the axes of each space group's standard setting. Each crystal was relaxed beforehand in r²SCAN+rVV10 in VASP. The learned potential PET-MAD ranked its faces and endings, and with D3 chose the arrangement, and but for magnetic metals and some other magnets set the film's thinning and inner displacements and each slab's far face, which DFT holds as they are. r²SCAN+rVV10 in our DFT code (PAW, 480 eV, dipole correction) relaxed up to 6 Å on each side of the interface, and the same atoms of each slab alone, for up to three pairs of endings. The values are those of the pair with the highest work of separation less the cost of its two cuts, which is the potential's less what the bare slabs gain in DFT. Band edges are those of the unstrained bulk crystals in HSE06, plus any spin–orbit shift from r²SCAN in VASP, lined up by the atoms' potentials in each slab's middle, and followed to the interface along any field there.", "check_against_measurements": {"summary": "The barriers were compared with published measurements on 249 pairs, whatever face was measured and with a pair's two barriers related by its measured gap, and were 0.45 eV off for electrons and 0.53 for holes (root mean square), with the largest misses on wide gaps. Their differences between two substrates under one metal beat predicting none, though for electrons only narrowly without the gaps of over 5 eV, but those between two metals on one substrate didn't: they were 0.44 eV off against 0.38, though 70% of those measured at 0.2 eV or more had the right sign. The works were compared with those of 62 pairs, mostly from liquid drops on ceramics or glass and then raised by 28% (the median by which the solid metals' calculated surface energies exceed their liquids' measured surface tensions), and were 0.76 J/m² too high on average, most of all on nitrides, SiC and diamond, and their differences were worse than predicting none (1.04 against 0.54 J/m²). The dipole is unchecked. Where two metals' barriers were calculated to differ by 0.65 eV or more, the measured difference was typically a third of that, so a ranking of metals is the calculation's, and may not hold in real contacts. The 25 electron barriers that were calculated at 0.6 eV or less, with 1.5 eV or more for holes, were 0.5 eV too low on average. About a fifth of the library was added after this comparison: most of its magnets, ordered alloys and semimetals, every crystal of over 24 atoms, and those with Pr, Nd or a noble gas. Eleven electron barriers with those metals, seven of them Cr's, were then 0.77 eV off, or 0.43 without Cr on BN, which was 2.2 eV too low. Three more were stopped unfinished.", "properties": {"electron barrier": {"bar": "missed, with an error in a change of substrate of 0.63 eV, against a bar of 0.40 and 1.31 for predicting no change", "least_change_taken_as_resolved": "0.65 eV"}, "hole barrier": {"bar": "missed, with an error in a change of substrate of 0.80 eV, against a bar of 0.40 and 1.71 for predicting no change", "least_change_taken_as_resolved": "0.8 eV"}}, "failed": {"a barrier's change between two metals on one substrate": "an error of 0.44 eV, against a bar of 0.40 and 0.38 for predicting no change", "work of separation": "an error in a change of 1.04 J/m², against a bar of 0.45 and 0.54 for predicting no change"}}, "known_limit": "Against measurements of liquid metals on crystals with a gap, this method's works of separation did worse than predicting no change. They are those of ideal, clean faces, and can be many times the measured ones, above all on diamond, SiC and nitrides.", "warnings": ["Nothing tests how far the two crystals would react in time, or whether this interface could be grown. Other faces, endings or oxygen contents can give very different values."], "substrate": {"formula": "SrCO3", "space_group": "Pnma", "lattice_lengths_A": [5.914, 5.107, 8.407], "face": "(101)", "cells_in_the_ending": 1, "outer_planes_before_relaxing": "O₂, SrC at 0.3 Å, SrO₃ at 1.0 Å, C at 1.2 Å", "on_the_relaxed_bare_face": "each element's outermost atom lies at a depth of 0.0 Å for O, 0.3 Å for C and 0.5 Å for Sr", "hse06_gap_eV": 6.4, "r2scan_rvv10_gap_without_spin_orbit_coupling_eV": 5.05, "spin_orbit_coupling_included": true, "bare_ionisation_energy_eV": 6.77, "bare_electron_affinity_eV": 0.37}, "film": {"formula": "Pd4Se", "space_group": "P-42_1c", "lattice_lengths_A": [5.255, 5.255, 5.677], "face": "(001)", "cells_in_the_ending": 1, "outer_planes_before_relaxing": "Pd₂, Pd₂ at 1.1 Å, Se at 2.0 Å, Pd₂ at 2.8 Å", "on_the_relaxed_bare_face": "each element's outermost atom lies at a depth of 0.0 Å for Pd and 1.8 Å for Se", "note": "The lattice lengths are the unstrained crystal's, and the bare levels the strained film's.", "bare_work_function_eV": 4.75}, "fit": "2 cells of Pd₄Se(001) on 1 of SrCO₃(101), with [010] along [010], in 52.5 Å² and 130 atoms; the film is strained by −2.2% and −2.8% in the plane and +4.1% along its normal", "values": {"electron_barrier_eV": 3.12, "hole_barrier_eV": 3.28, "work_of_separation_J_per_m2": 0.84, "shortest_distance_across_A": 2.21, "interface_dipole_eV": 1.26}, "standard_errors": {}, "definitions": {"electron_barrier_eV": "The substrate's conduction edge less the Fermi level.", "hole_barrier_eV": "The Fermi level less the substrate's valence edge.", "work_of_separation_J_per_m2": "The energy to part the interface into two relaxed slabs, with the film still strained.", "shortest_distance_across_A": "The shortest distance between an atom of the substrate and one of the film.", "interface_dipole_eV": "How far joining raises the film's levels against the substrate's, from where a common vacuum level puts them."}, "search": ["the learned potential PET-MAD, with D3's dispersion, relaxed 30 placings of 3 pairs of endings, and has a work of separation of 0.95 J/m² for this one", "SrCO₃ ends, before relaxing and in one cell of its face, in O₂, SrC at 0.3 Å, SrO₃ at 1.0 Å, C at 1.2 Å", "Pd₄Se ends, before relaxing and in one cell of its face, in Pd₂, Pd₂ at 1.1 Å, Se at 2.0 Å, Pd₂ at 2.8 Å"], "other_endings": ["in the same DFT with Pd₄Se ending in Pd₂, Se at 0.9 Å, Pd₂ at 1.8 Å, Pd₂ at 2.8 Å, which ranks 0.20 J/m² behind: electron barrier 3.47 eV, hole barrier 2.93 eV, dipole +1.16 eV and work of separation 0.63 J/m², with a bare work function of 4.99 eV for Pd₄Se and Pd–O nearest across (its joined cell's furthest atom, of Pd, moved 0.78 Å; less sure, for a slab that may have changed form)", "in the same DFT with Pd₄Se ending in Se, Pd₂ at 0.9 Å, Pd₂ at 2.0 Å, Se at 2.8 Å, which ranks 0.25 J/m² behind: electron barrier 3.19 eV, hole barrier 3.21 eV, dipole +1.59 eV and work of separation 0.58 J/m², with a bare work function of 5.15 eV for Pd₄Se and Pd–O nearest across (its joined cell's furthest atom, of Pd, moved 1.22 Å; less sure, for a rearranged joined cell)"], "bonding": "shortest distance across 2.21 Å (Pd–O, the film's atom first); contacts within 1.17 times their covalent radii and 0.7 Å of both atoms' shortest: Pd–O 3.8 per nm² at 2.21–2.31 Å, Pd–Sr 5.7 per nm² at 3.23–3.77 Å", "structure": {"cell_A": [[5.107, 0.0, 0.0], [0.0, 10.279, 0.0], [0.0, 0.0, 48.0]], "symbols": "O O Sr C O O O Sr C O O C Sr O O O C Sr O O O O Sr C O O O Sr C O O C Sr O O O C Sr O O O O Sr C O O O Sr C O O C Sr O O O C Sr O O O O Sr C O O O Sr C O O C Sr O O O C Sr O O Se Pd Pd Pd Pd Se Pd Pd Pd Pd Se Pd Pd Pd Pd Se Pd Pd Pd Pd Se Pd Pd Pd Pd Se Pd Pd Pd Pd Se Pd Pd Pd Pd Se Pd Pd Pd Pd Se Pd Pd Pd Pd Se Pd Pd Pd Pd", "substrate_atoms": 80, "positions_from_the_learned_potential_A": [[4.95, 10.05, 7.15], [2.7, 10.06, 7.15], [1.27, 1.91, 7.63], [3.82, 0.29, 7.47], [0.16, 4.2, 7.97], [2.38, 4.18, 8.0], [3.83, 1.42, 8.13], [1.27, 8.33, 8.29], [1.28, 4.77, 8.25], [3.83, 7.77, 8.99], [1.28, 5.93, 8.86], [3.83, 8.76, 9.79], [3.83, 5.32, 9.77], [1.28, 1.89, 10.06], [4.94, 9.29, 10.17], [2.72, 9.29, 10.17], [1.28, 3.01, 10.7], [3.83, 1.37, 10.73], [0.16, 3.55, 11.03], [2.39, 3.55, 11.05], [4.94, 6.63, 11.93], [2.72, 6.63, 11.92], [1.28, 8.81, 12.26], [3.83, 7.15, 12.31], [0.16, 0.88, 12.79], [2.4, 0.88, 12.79], [3.83, 8.24, 13.0], [1.28, 4.82, 13.07], [1.28, 1.41, 13.17], [3.83, 4.31, 13.85], [1.28, 2.43, 13.96], [3.83, 5.33, 14.64], [3.83, 1.92, 14.74], [1.28, 8.77, 14.81], [4.95, 5.86, 15.01], [2.71, 5.86, 15.01], [1.28, 9.86, 15.5], [3.83, 8.21, 15.55], [0.16, 0.12, 15.88], [2.4, 0.12, 15.88], [4.95, 3.22, 16.77], [2.71, 3.22, 16.77], [1.28, 5.4, 17.09], [3.83, 3.75, 17.15], [0.16, 7.75, 17.63], [2.4, 7.75, 17.63], [3.83, 4.84, 17.84], [1.28, 1.41, 17.9], [1.28, 8.28, 18.0], [3.83, 0.91, 18.69], [1.28, 9.3, 18.8], [3.83, 1.93, 19.48], [3.83, 8.79, 19.58], [1.28, 5.37, 19.65], [4.95, 2.46, 19.85], [2.71, 2.46, 19.85], [1.27, 6.45, 20.35], [3.83, 4.82, 20.37], [0.16, 6.97, 20.73], [2.39, 6.97, 20.74], [4.94, 10.04, 21.68], [2.71, 10.08, 21.61], [1.28, 1.99, 21.87], [3.83, 0.32, 21.99], [0.18, 4.35, 22.48], [2.41, 4.35, 22.5], [3.83, 1.44, 22.64], [1.27, 8.25, 22.79], [1.29, 4.87, 22.88], [3.78, 7.67, 23.6], [1.29, 5.85, 23.71], [3.78, 8.68, 24.41], [3.86, 5.33, 24.41], [1.35, 1.72, 24.47], [4.92, 9.08, 24.9], [2.71, 9.32, 24.66], [1.32, 2.87, 25.03], [3.87, 1.25, 25.11], [0.16, 3.41, 25.29], [2.4, 3.47, 25.36], [3.42, 9.29, 40.85], [4.58, 0.88, 39.83], [2.26, 7.42, 39.83], [2.06, 9.99, 38.92], [4.79, 8.58, 38.92], [0.87, 1.58, 37.9], [2.77, 7.96, 37.0], [4.08, 0.34, 37.0], [0.21, 8.08, 35.89], [1.54, 0.23, 35.9], [3.43, 9.29, 34.99], [4.64, 0.91, 34.07], [2.22, 7.39, 34.07], [2.08, 9.97, 32.95], [4.77, 8.62, 32.95], [0.87, 1.57, 32.05], [2.76, 7.97, 31.11], [4.11, 0.33, 31.13], [0.21, 8.07, 29.96], [1.57, 0.23, 30.04], [3.43, 9.23, 29.0], [4.64, 0.92, 28.28], [2.11, 7.43, 28.05], [1.94, 10.08, 27.29], [4.77, 8.62, 27.11], [3.42, 4.15, 40.85], [4.58, 6.02, 39.83], [2.26, 2.28, 39.83], [2.06, 4.85, 38.92], [4.79, 3.44, 38.92], [0.87, 6.72, 37.9], [2.77, 2.82, 37.0], [4.08, 5.48, 37.0], [0.21, 2.94, 35.89], [1.54, 5.37, 35.9], [3.43, 4.15, 34.99], [4.64, 6.04, 34.07], [2.22, 2.26, 34.07], [2.08, 4.83, 32.95], [4.77, 3.48, 32.95], [0.89, 6.74, 32.03], [2.77, 2.79, 31.17], [4.07, 5.53, 31.16], [0.21, 2.96, 30.1], [1.5, 5.46, 29.97], [3.42, 4.22, 29.15], [4.59, 6.12, 28.1], [2.2, 2.28, 28.29], [2.02, 4.91, 27.28], [4.85, 3.46, 27.43]], "relaxed_positions_A": [[4.95, 10.05, 7.15], [2.7, 10.06, 7.15], [1.27, 1.91, 7.63], [3.82, 0.29, 7.47], [0.16, 4.2, 7.97], [2.38, 4.18, 8.0], [3.83, 1.42, 8.13], [1.27, 8.33, 8.29], [1.28, 4.77, 8.25], [3.83, 7.77, 8.99], [1.28, 5.93, 8.86], [3.83, 8.76, 9.79], [3.83, 5.32, 9.77], [1.28, 1.89, 10.06], [4.94, 9.29, 10.17], [2.72, 9.29, 10.17], [1.28, 3.01, 10.7], [3.83, 1.37, 10.73], [0.16, 3.55, 11.03], [2.39, 3.55, 11.05], [4.94, 6.63, 11.93], [2.72, 6.63, 11.92], [1.28, 8.81, 12.26], [3.83, 7.15, 12.31], [0.16, 0.88, 12.79], [2.4, 0.88, 12.79], [3.83, 8.24, 13.0], [1.28, 4.82, 13.07], [1.28, 1.41, 13.17], [3.83, 4.31, 13.85], [1.28, 2.43, 13.96], [3.83, 5.33, 14.64], [3.83, 1.92, 14.74], [1.28, 8.77, 14.81], [4.95, 5.86, 15.01], [2.71, 5.86, 15.01], [1.28, 9.86, 15.5], [3.83, 8.21, 15.55], [0.16, 0.12, 15.88], [2.4, 0.12, 15.88], [4.95, 3.22, 16.77], [2.71, 3.22, 16.77], [1.28, 5.4, 17.09], [3.83, 3.75, 17.15], [0.16, 7.75, 17.63], [2.4, 7.75, 17.63], [3.83, 4.84, 17.84], [1.28, 1.41, 17.9], [1.28, 8.28, 18.0], [3.83, 0.91, 18.69], [1.28, 9.3, 18.8], [3.83, 1.93, 19.48], [3.83, 8.79, 19.58], [1.28, 5.37, 19.65], [4.95, 2.46, 19.85], [2.71, 2.46, 19.85], [1.27, 6.45, 20.34], [3.83, 4.81, 20.38], [0.16, 6.98, 20.72], [2.38, 6.98, 20.72], [4.94, 10.05, 21.66], [2.72, 10.09, 21.59], [1.28, 1.98, 21.89], [3.83, 0.33, 21.98], [0.18, 4.35, 22.46], [2.41, 4.36, 22.47], [3.83, 1.44, 22.63], [1.26, 8.26, 22.81], [1.29, 4.87, 22.85], [3.78, 7.67, 23.56], [1.28, 5.85, 23.68], [3.78, 8.69, 24.36], [3.86, 5.33, 24.4], [1.35, 1.72, 24.45], [4.91, 9.09, 24.86], [2.71, 9.35, 24.58], [1.32, 2.88, 25.01], [3.87, 1.25, 25.14], [0.16, 3.4, 25.27], [2.4, 3.48, 25.31], [3.42, 9.3, 40.92], [4.58, 0.89, 39.9], [2.26, 7.42, 39.9], [2.05, 10.0, 38.98], [4.79, 8.59, 38.99], [0.87, 1.59, 37.96], [2.77, 7.97, 37.07], [4.08, 0.35, 37.07], [0.21, 8.09, 35.96], [1.53, 0.24, 35.96], [3.42, 9.3, 35.05], [4.63, 0.91, 34.14], [2.22, 7.4, 34.13], [2.08, 9.97, 33.02], [4.77, 8.62, 33.02], [0.86, 1.57, 32.09], [2.77, 7.99, 31.18], [4.09, 0.33, 31.19], [0.22, 8.08, 30.03], [1.56, 0.22, 30.09], [3.43, 9.23, 29.02], [4.67, 0.92, 28.32], [2.09, 7.42, 28.14], [1.95, 10.07, 27.3], [4.75, 8.63, 27.12], [3.42, 4.16, 40.92], [4.58, 6.03, 39.9], [2.26, 2.28, 39.9], [2.05, 4.86, 38.98], [4.79, 3.45, 38.99], [0.87, 6.73, 37.96], [2.77, 2.83, 37.07], [4.08, 5.49, 37.07], [0.21, 2.95, 35.96], [1.53, 5.38, 35.96], [3.42, 4.16, 35.05], [4.63, 6.05, 34.14], [2.22, 2.26, 34.13], [2.08, 4.83, 33.02], [4.77, 3.48, 33.02], [0.89, 6.74, 32.09], [2.78, 2.81, 31.24], [4.06, 5.52, 31.22], [0.22, 2.96, 30.14], [1.49, 5.44, 30.03], [3.43, 4.22, 29.18], [4.61, 6.14, 28.18], [2.2, 2.27, 28.37], [2.06, 4.89, 27.28], [4.84, 3.48, 27.43]], "largest_force_eV_per_A": 0.058}, "run_times": ["structure search with the learned potential PET-MAD and D3 (130 atoms): 756 s on 16 vCPUs (AMD EPYC).", "r²SCAN+rVV10 potentials and edges of a bulk crystal in our DFT code (20 atoms): 7 s on 16 vCPUs (AMD EPYC).", "HSE06 band edges of a bulk crystal in our DFT code (20 atoms): 9 s on 16 vCPUs (AMD EPYC).", "r²SCAN+rVV10 relaxation of a slab in our DFT code, 7 runs (50 to 130 atoms): 71 to 1,564 s each on 16 vCPUs (Intel Xeon).", "r²SCAN+rVV10 single point of a slab in our DFT code, 7 runs (50 to 130 atoms): 96 to 438 s each on 16 vCPUs (AMD EPYC, Intel Xeon)."]}